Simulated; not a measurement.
{"formula": "Li4RaP2", "space_group": "R-3m", "property": "orbital make-up of the electronic states", "method": {"name": "r²SCAN, with Löwdin's projections of the states", "program": "our DFT code", "known_error": "In our tests on 61 crystals, our DFT code and VASP agreed within 0.05 eV on a centre and 1 point on a share nine times in ten, but another choice of orbitals often changes a share by 10 to 60% of itself, and typically moves a centre by 0.1 eV, or by 0.3 for an early metal's d and 0.7 for a metal's p."}, "notes": ["Our DFT code projects the states on free atoms' orbitals, made orthogonal by Löwdin's method, and our own script averages over energy, so counts and shares are approximate.", "A shell's centre is the mean energy of the middle 80% of its filled states, over all its element's atoms, and its marks are the means around their 10% and 90% points. Its count includes its share of the bonds, so a formally empty shell has one too.", "Energies are from the valence-band top, and states are counted down to −17 eV. A shell may have gaps between its marks, so its centre is a mean and needn't be a level. Weight in a distant band can pull a mark far out, and the centre too.", "The shares of the highest filled and the lowest empty state are means over any states that are degenerate with them. Those within 0.3 eV can differ, since a flatter band nearby can outweigh that state.", "The rest of the states lies in shells that aren't named, such as most elements' outer s, or in no orbital, as between the atoms. Most metals' empty p shells aren't projected on, so their neighbours' counts and shares take in part of that weight.", "The empty d shell of Ra is projected on for the shares, and not for the counts.", "The d shell of Ra is wide enough to take in part of the neighbours' states, so its weight in the filled states can be too high.", "The values leave out spin–orbit coupling.", "The remaining notes are on the crystal's structure and ground state.", "Nearly all the compounds of Ra from which the hull is built are copies of like elements' compounds, so a missing competing phase is likelier than usual."], "values": {"filled_shells": {"P 3p": {"electrons_per_atom": 4.9, "centre_eV": -1.26, "lower_mark_eV": -2.3, "upper_mark_eV": -0.5}}, "shares_within_0.3_eV_of_the_valence_band_top_percent": {"P 3p": 91, "Ra 6d": 4, "the rest": 4}, "shares_within_0.3_eV_of_the_conduction_band_bottom_percent": {"Ra 6d": 73, "P 3p": 3, "the rest": 24}, "shares_of_the_highest_filled_state_percent": {"P 3p": 96, "the rest": 4}, "shares_of_the_lowest_empty_state_percent": {"Ra 6d": 73, "P 3p": 1, "the rest": 26}}, "structure": {"cell": {"a": 4.391, "c": 25.132}, "sites": [["Li", "6c", 0, 0, 0.1389], ["Li", "6c", 0, 0, 0.4367], ["Ra", "3a", 0, 0, 0], ["P", "6c", 0, 0, 0.2399]], "relaxed_in": "r²SCAN", "starting_structure": "a guess, made by putting other elements into another crystal's structure, with its cell estimated from like compounds, by learned potentials and a fit to DFT's volumes"}, "ground_state": {"method": "r²SCAN", "program": "our DFT code", "energy_above_hull_meV_per_atom": 0, "magnetic_order": "none"}, "notes_on_the_results": {"notes": ["The remaining notes are on the crystal's structure and ground state.", "At its size, the gap in r²SCAN is typically 20 to 40% too narrow, by our tests, and can be under half the real one."]}, "run_times": {"this_property": ["Our DFT code, r²SCAN single point with density of states, 2 runs (7 atoms, 7×7×7 k-mesh, 15×15×15 k-mesh for the density of states): 13 to 14 s each on 16 vCPUs (Intel Xeon).", "Of these, the runs added for the analysis of the shells (methods run: r²SCAN) used 3.5 vCPU-minutes.", "Of these, the runs added for the analysis of the band edges (methods run: r²SCAN) used 3.7 vCPU-minutes.", "A calculation may also rest on runs that weren't added for it."]}}